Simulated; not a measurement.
{"film": "amorphous In–Ga–Zn oxide (In:Ga:Zn = 2:3:1)", "defect": "one H in an oxygen vacancy", "series": "Single H atoms in oxygen vacancies in amorphous In–Ga–Zn oxide (In:Ga:Zn = 2:3:1), from site to site", "method": "Plane-wave PAW DFT in our DFT code, at the one k-point (¼, ¼, ¼) and at the film's own fixed lattice. r²SCAN found the structures, with the middle of a smooth cutoff at 330 eV in the searches and then at 540 eV. HSE06, DD-PBE0 and HISS are single points at those structures, at 510 eV. DD-PBE0 has 1/ε∞ = 0.282 of exact exchange, by the film's calculated ε∞, and HISS is a double range-separated hybrid. An even number of electrons was relaxed without spin, and then tested for a lower magnetic state in r²SCAN, but in the hybrids only at saddles with a narrow gap. \"HSE06, relaxed\" is no single point, but has each structure converged again in HSE06. At each charge DFT relaxed starting structures about the site, and for a full shell that stayed there a learned potential proposed more. The lowest form at the site was taken, which needn't be the lowest in the cell. Where hops were searched, it then settled, step by step, into any lower minimum that it reaches with its electrons kept, either over less than 0.2 eV or, if that minimum is no hop away, by a way no higher than its lowest hop. Values are for the settled form unless they say otherwise. Only forms with the H on metal were searched, and a hydroxyl beside trapped electrons may lie lower. Further electrons count as the defect's if a metal within 4.2 Å of the H has a good share of them, so their trap may be a new bond beside it. Some starts at −1 moved metals or an O by 1 to 3 Å to make room for one, and how fast such a form arises is unknown. The learned potential followed up only the first round of those starts, and only where that gave a new or lower form. A hop moves an O or H by over 1.5 Å to another site, or changes what an H is bonded to. It keeps any trapped electrons at every minimum and saddle on its way, and in r²SCAN has a barrier back of at least 0.15 eV. Its barrier is r²SCAN's highest saddle over the start, with no zero-point energy or correction for images. Where it has several, those within 0.1 eV of that one were tested too, and some lower ones, as where its prefactor is large. Its rate adds the waiting time over any of them that lengthens the wait by a quarter or more in some method. An untested one may still be the slowest. A rate is along that one way, and counts no time in any minimum but the start. A hop's end may fall further. A single hop may be undone, so these aren't the activation energies of diffusion. Climbing-image nudged elastic bands (NEBs) ran towards the likeliest neighbouring minima. A saddle was sought at each hump, and any that converged was relaxed down both sides, until saddles, or NEBs with no hump, joined the two ends, or a few rounds had run. The lowest hops found are given, with each sort of end in turn. Rates are from harmonic transition-state theory with quantum modes and no thermal expansion, times Skodje and Truhlar's tunnelling factor for a parabolic barrier. A prefactor is one saddle's rate divided by exp(−barrier/kT), so it includes the zero-point energy, which the barrier leaves out. Every method's rate has r²SCAN's prefactor, in which any other mode within 15 cm⁻¹ of zero counts as 15. The modes are the whole cell's, at the lower cutoff. Structures and charges are r²SCAN's. In, Ga and Zn count as bonded to O within 2.65, 2.35 and 2.5 Å, and to H within 2.45, 2.2 and 2.25. A bond to O is broken or made if it passes that by 0.15 Å on both sides. Coordinates are in Å from the O, the vacant site, the H or the middle of two H.", "film's_making": "The film is modelled by 8 cubic, periodic and stoichiometric cells of 174 atoms, with no surface and no hydrogen of their own. A learned potential cooled each from a melt, at 10 K/ps from 1,900 to 700 K, at no pressure. r²SCAN relaxed the cells to zero pressure, though a cube keeps a shear stress of about 1 GPa, and aged them: it put a vacancy (neutral, and +2) or a proton at each O, or a hydride beside each metal atom, relaxed, undid that and relaxed again, and kept any form that was over 0.04 eV lower with no O–O or metal–metal bond. A wider search can still find lower ones. A sputtered or ALD film isn't made so, and its structure may differ.", "known_errors": "At 34 sites r²SCAN's search was repeated with twice the effort and another seed. Of their 50 lowest barriers, 37 stayed within 0.05 eV. The rest moved by a median of 24%, and three several-fold, mostly as the defect began in another form. At the full cutoff and with opposite finite differences, 12 hops' r²SCAN prefactors moved by 0.08 of a decade (root mean square; 20%), but the harmonic approximation itself wasn't tested. Converged again in cells eight times as large, in r²SCAN at the lower cutoff, 61 barriers moved by 0.10 eV (root mean square; 12% of their mean), and most where the defect rearranges the film widely. Nine more had saddles whose filled level lay over r²SCAN's conduction edge or within 0.3 eV of it, and at least four of those ionised. Even with their electrons kept at the defect, the nine fell by 25% on average (17% in HSE06 at those structures), and two by over 75%. At the same structures, 31 r²SCAN barriers differed in VASP by 0.05 eV (root mean square; 6%). Against the RPA at the same structures, 36 barriers of defects with H were on average 12% lower in r²SCAN, and 7 to 8% in HSE06 and DD-PBE0, while HISS's scattered by 12%. For 24 of bare vacancies, the root mean square difference was 5% in HSE06 and DD-PBE0, 10% in r²SCAN and 14% in HISS.", "lab_check": "We found no measured barrier or rate that is known to be this defect's, so these values are unchecked. Models of films' anneals and transistors' drift that were built on like calculations have missed their tests against measurements.", "cell": {"atoms": "In24 Ga36 Zn12 O102", "side_Å": 13.03, "film's_density_g/cm³": 5.81}, "site": "cell 1, site 167 (InGa2Zn), an O that was chosen at random, apart from its cell's others", "charges": [{"charge": "+1", "start": {"vacant_O_site_in_the_perfect_film": {"its_metals_(and_how_many_O_each_has)": "Ga at 1.92 Å (5 O), Ga at 1.94 Å (5 O), Zn at 2.03 Å (4 O), In at 2.43 Å (6 O)", "Bader_charge_e": -1.31, "electron's_potential_energy_over_the_mean_at_O_eV": -0.08}, "hydrogen_is": "H on metal", "hydrogen": [{"nearest_O_Å": 2.365, "its_metals": "Ga at 1.61 Å (3 O), Ga at 1.87 Å (4 O)", "Bader_charge_e": -0.47}]}, "search": "66 relaxations at neighbouring places, 39 NEBs and 42 saddles", "ionising": "It can give electrons to the conduction band, as it becomes a hydroxyl. In r²SCAN the lowest such way found has its top 1.45 eV over the start. That is only an upper bound, and has no rate, since the band lies well over its true edge at this k-point.", "hops": [{"hop": "H moves among the metals", "saddles_on_the_way": 1, "at_the_highest": "a rearrangement on the way", "H_moves_Å": [1.69], "film's_change": {"furthest_move": "O by 0.94 Å", "move_over_0.5_Å": "2 O, 2 Ga and 1 Zn", "bonds_broken": "2 Ga–O and 1 Zn–O", "bonds_made": "2 Ga–O and 1 Zn–O"}, "saddle": {"its_unstable_mode_moves_most": "Ga", "hydrogen": [{"nearest_O_Å": 2.42, "its_metals": "Zn at 1.80 Å (3 O), Ga at 1.86 Å (4 O), Ga at 2.00 Å (4 O)", "Bader_charge_e": -0.51}], "moving_O's_metals": "Ga at 1.88 Å (4 O), Ga at 2.00 Å (4 O), Ga at 2.04 Å (5 O)", "atoms_within_3.5_Å_of_the_moving_O_xyz": "O 0.00 0.00 0.00; Ga -0.95 -0.62 -1.50; Ga 1.66 -1.07 -0.31; Ga 1.11 1.70 0.14; Ga -0.89 -0.35 2.25; O 2.32 0.23 0.89; H 0.53 -1.96 -1.49; O 0.41 2.41 -1.44; O -1.11 -2.05 1.75; O 0.07 -0.13 -3.02; O -1.83 -2.30 -1.11; O -2.55 0.20 -1.90; O 0.53 0.36 3.12; O 0.52 2.88 1.45; O -2.33 0.73 2.28; O 2.72 -0.69 -1.83; O 1.78 -2.82 0.40", "imaginary_wavenumber_cm⁻¹": 117}, "end": {"hydrogen_is": "H on metal", "hydrogen": [{"nearest_O_Å": 2.284, "its_metals": "Zn at 1.72 Å (4 O), Ga at 1.78 Å (4 O)", "Bader_charge_e": -0.47}]}, "end_over_the_start_eV": {"r²SCAN": 0.24, "HSE06": 0.28, "DD-PBE0": 0.28, "HISS": 0.31}, "barrier_eV": {"r²SCAN": 0.44, "HSE06": 0.48, "DD-PBE0": 0.5, "HISS": 0.59, "HSE06, relaxed": 0.57}, "barrier's_range_across_methods": {"eV": 0.15, "percent_of_their_mean": 29}, "zero-point_change_eV": -0.05, "rates": {"100 °C": {"prefactor_THz": 27.0, "log10_of_the_rate_per_second": {"r²SCAN": 7.5, "HSE06": 6.9, "DD-PBE0": 6.7, "HISS": 5.5, "HSE06, relaxed": 5.7}, "range_in_decades": 2.0, "H's_rate_over_D's": 1.2}, "250 °C": {"prefactor_THz": 21.0, "log10_of_the_rate_per_second": {"r²SCAN": 9.1, "HSE06": 8.7, "DD-PBE0": 8.5, "HISS": 7.6, "HSE06, relaxed": 7.8}, "range_in_decades": 1.5, "H's_rate_over_D's": 1.1}, "400 °C": {"prefactor_THz": 18.0, "log10_of_the_rate_per_second": {"r²SCAN": 10.0, "HSE06": 9.6, "DD-PBE0": 9.5, "HISS": 8.8, "HSE06, relaxed": 9.0}, "range_in_decades": 1.1, "H's_rate_over_D's": 1.1}}, "notes": ["At the end, relaxing in HSE06 led to another structure, with a move of 1.1 Å, so that has no value."]}, {"hop": "H moves among the metals", "saddles_on_the_way": 2, "H_moves_Å": [4.08], "film's_change": {"furthest_move": "Ga by 0.95 Å", "move_over_0.5_Å": "2 Ga and 1 O", "bonds_broken": "2 Ga–O", "bonds_made": "2 Ga–O"}, "saddle": {"its_unstable_mode_moves_most": "Zn", "hydrogen": [{"nearest_O_Å": 2.246, "its_metals": "Ga at 1.68 Å (4 O), Ga at 1.77 Å (4 O)", "Bader_charge_e": -0.45}], "moving_O's_metals": "Ga at 1.85 Å (4 O), Ga at 1.93 Å (4 O), Zn at 2.01 Å (5 O)", "atoms_within_3.5_Å_of_the_moving_O_xyz": "O 0.00 0.00 0.00; Ga 0.87 0.43 -1.58; Ga -1.36 0.79 1.12; Zn -0.21 -1.97 0.38; H -0.64 2.22 0.60; O -1.95 -1.01 1.41; Zn 1.80 -0.21 2.11; O -0.43 -2.36 -1.60; O 2.79 0.75 0.82; O 2.12 -0.89 -1.95; O 1.61 -2.25 1.26; O -0.34 0.16 -3.03; Ga -1.54 -1.16 -2.53; O 1.70 2.02 -1.82; O -1.11 1.57 2.85; O -3.02 -0.37 -1.70", "imaginary_wavenumber_cm⁻¹": 59}, "end": {"hydrogen_is": "H on metal", "hydrogen": [{"nearest_O_Å": 2.224, "its_metals": "Ga at 1.58 Å (4 O), Ga at 1.89 Å (4 O)", "Bader_charge_e": -0.42}]}, "end_over_the_start_eV": {"r²SCAN": 0.31, "HSE06": 0.35, "DD-PBE0": 0.35, "HISS": 0.38, "HSE06, relaxed": 0.44}, "barrier_eV": {"r²SCAN": 0.56, "HSE06": 0.63, "DD-PBE0": 0.65, "HISS": 0.73, "HSE06, relaxed": 0.72}, "barrier's_range_across_methods": {"eV": 0.17, "percent_of_their_mean": 26}, "zero-point_change_eV": -0.03, "rates": {"100 °C": {"prefactor_THz": 2.3, "log10_of_the_rate_per_second": {"r²SCAN": 4.8, "HSE06": 3.8, "DD-PBE0": 3.6, "HISS": 2.5, "HSE06, relaxed": 2.6}, "range_in_decades": 2.3, "H's_rate_over_D's": 1.0}, "250 °C": {"prefactor_THz": 2.0, "log10_of_the_rate_per_second": {"r²SCAN": 6.9, "HSE06": 6.2, "DD-PBE0": 6.1, "HISS": 5.3, "HSE06, relaxed": 5.3}, "range_in_decades": 1.6, "H's_rate_over_D's": 1.0}, "400 °C": {"prefactor_THz": 1.9, "log10_of_the_rate_per_second": {"r²SCAN": 8.1, "HSE06": 7.5, "DD-PBE0": 7.4, "HISS": 6.8, "HSE06, relaxed": 6.9}, "range_in_decades": 1.3, "H's_rate_over_D's": 1.0}}}, {"hop": "from H on metal to a hydroxyl", "saddles_on_the_way": 2, "H_moves_Å": [3.78], "film's_change": {"furthest_move": "Zn by 0.89 Å", "move_over_0.5_Å": "1 Zn and 2 Ga", "bonds_broken": "2 Ga–O and 1 Zn–O", "bonds_made": "1 Ga–O and 2 Zn–O"}, "saddle": {"its_unstable_mode_moves_most": "H", "hydrogen": [{"nearest_O_Å": 1.359, "next_O_Å": 2.36, "between_those_O_Å": 2.89, "nearest_O's_metals": "Ga at 1.91 Å (4 O), Ga at 1.92 Å (4 O)", "its_metals": "Ga at 1.70 Å (3 O), Ga at 1.89 Å (4 O)", "Bader_charge_e": -0.02}], "atoms_within_3.5_Å_of_the_moving_H_xyz": "H 0.00 0.00 0.00; O -0.85 1.03 0.26; Ga 1.58 -0.45 -0.42; Ga -1.24 0.19 -1.41; O 1.99 1.00 0.80; Ga 0.58 2.30 0.29; O -1.30 -1.36 1.86; O -1.91 -1.58 -1.10; O 1.65 -2.22 0.30; O -0.07 0.54 -2.88; Ga -1.27 0.25 2.70; Zn -0.27 -2.92 1.20; O 2.71 -0.16 -1.89; O 0.30 1.09 3.17; O 0.22 3.08 -1.38", "imaginary_wavenumber_cm⁻¹": 1216}, "end": {"hydrogen_is": "a hydroxyl", "hydrogen": [{"nearest_O_Å": 0.969, "next_O_Å": 2.46, "between_those_O_Å": 2.89, "nearest_O's_metals": "Ga at 2.00 Å (5 O), Ga at 2.01 Å (4 O)", "Bader_charge_e": 0.58}], "trapped_electrons": {"of_the_highest_filled_level": "Ga with 3 O has 25% (and gains 0.72 e), Ga with 4 O has 15% (and gains 0.39 e)", "closest_of_those_metals": "Ga–Ga at 2.53 Å, against 3.12 in the perfect film"}}, "end_over_the_start_eV": {"r²SCAN": 0.16, "HSE06": 0.19, "DD-PBE0": 0.24, "HISS": 0.41, "HSE06, relaxed": 0.28}, "barrier_eV": {"r²SCAN": 1.85, "HSE06": 1.97, "DD-PBE0": 2.03, "HISS": 2.21, "HSE06, relaxed": 2.05}, "barrier's_range_across_methods": {"eV": 0.37, "percent_of_their_mean": 18}, "zero-point_change_eV": -0.11, "rates": {"100 °C": {"prefactor_THz": 2400.0, "log10_of_the_rate_per_second": {"r²SCAN": -9.6, "HSE06": -11.2, "DD-PBE0": -12.0, "HISS": -14.5, "HSE06, relaxed": -12.4}, "range_in_decades": 5.0, "H's_rate_over_D's": 3.7}, "250 °C": {"prefactor_THz": 760.0, "log10_of_the_rate_per_second": {"r²SCAN": -2.9, "HSE06": -4.1, "DD-PBE0": -4.6, "HISS": -6.4, "HSE06, relaxed": -4.9}, "range_in_decades": 3.5, "H's_rate_over_D's": 2.2}, "400 °C": {"prefactor_THz": 490.0, "log10_of_the_rate_per_second": {"r²SCAN": 0.9, "HSE06": -0.1, "DD-PBE0": -0.5, "HISS": -1.9, "HSE06, relaxed": -0.7}, "range_in_decades": 2.7, "H's_rate_over_D's": 1.8}}}]}], "note_on_the_runs": "A run of rough relaxations has up to four, with the time of all and the steps of the longest.", "run_times": ["rough r²SCAN relaxations of a search, in our DFT code, 9 runs (174 atoms): 264 to 501 s each on 8 vCPUs (AMD EPYC).", "rough r²SCAN bands, with their saddles and descents, in our DFT code, 33 runs (174 atoms): 122 to 1,973 s each on 8 vCPUs (AMD EPYC, Intel Xeon).", "rough r²SCAN relaxations of a search, in our DFT code, 12 runs (174 atoms): 529 to 2,133 s each on 4 vCPUs (AMD EPYC, Intel Xeon).", "rough r²SCAN bands, with their saddles and descents, in our DFT code, 6 runs (174 atoms): 250 to 6,507 s each on 4 vCPUs (AMD EPYC, Intel Xeon).", "r²SCAN saddle search and single point, in our DFT code, 4 runs (174 atoms): 475 to 741 s each on 8 vCPUs (AMD EPYC, Intel Xeon).", "single points in HSE06, DD-PBE0, HISS, with the search for lower states, in our DFT code, 6 runs (174 atoms): 42 to 117 s each on one H100.", "HSE06 saddle search and single point, in our DFT code, 3 runs (174 atoms): 29 to 41 s each on one H100.", "r²SCAN relaxation and single point, in our DFT code, 3 runs (174 atoms): 592 to 651 s each on 8 vCPUs (Intel Xeon).", "HSE06 relaxation and single point, in our DFT code, 3 runs (174 atoms): 23 to 32 s each on one H100.", "the whole cell's rough r²SCAN force constants, by finite differences, in our DFT code, 4 runs (174 atoms): 194 to 264 s each on one H100."]}